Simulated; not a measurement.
{"material": "Pm-3m ScAl₃(110) on F-43m BAs(110)", "family": "metals on semiconductors and insulators", "design": {"substrate": "BAs", "film": "ScAl3", "fit": 1}, "method": "One abrupt interface between two stoichiometric slabs in vacuum, at 0 K, with the film strained to the substrate. Indices are on the axes of each space group's standard setting. Each crystal was relaxed beforehand in r²SCAN+rVV10 in VASP. The learned potential PET-MAD ranked its faces and endings, and with D3 chose the arrangement, and but for magnetic metals and some other magnets set the film's thinning and inner displacements and each slab's far face, which DFT holds as they are. r²SCAN+rVV10 in our DFT code (PAW, 480 eV, dipole correction) relaxed up to 6 Å on each side of the interface, and the same atoms of each slab alone, for up to three pairs of endings. The values are those of the pair with the highest work of separation less the cost of its two cuts, which is the potential's less what the bare slabs gain in DFT. Band edges are those of the unstrained bulk crystals in HSE06, plus any spin–orbit shift from r²SCAN in VASP, lined up by the atoms' potentials in each slab's middle, and followed to the interface along any field there.", "check_against_measurements": {"summary": "The barriers were compared with published measurements on 249 pairs, whatever face was measured and with a pair's two barriers related by its measured gap, and were 0.45 eV off for electrons and 0.53 for holes (root mean square), with the largest misses on wide gaps. Their differences between two substrates under one metal beat predicting none, though for electrons only narrowly without the gaps of over 5 eV, but those between two metals on one substrate didn't: they were 0.44 eV off against 0.38, though 70% of those measured at 0.2 eV or more had the right sign. The works were compared with those of 62 pairs, mostly from liquid drops on ceramics or glass and then raised by 28% (the median by which the solid metals' calculated surface energies exceed their liquids' measured surface tensions), and were 0.76 J/m² too high on average, most of all on nitrides, SiC and diamond, and their differences were worse than predicting none (1.04 against 0.54 J/m²). The dipole is unchecked. Where two metals' barriers were calculated to differ by 0.65 eV or more, the measured difference was typically a third of that, so a ranking of metals is the calculation's, and may not hold in real contacts. The 25 electron barriers that were calculated at 0.6 eV or less, with 1.5 eV or more for holes, were 0.5 eV too low on average. About a fifth of the library was added after this comparison: most of its magnets, ordered alloys and semimetals, every crystal of over 24 atoms, and those with Pr, Nd or a noble gas. Eleven electron barriers with those metals, seven of them Cr's, were then 0.77 eV off, or 0.43 without Cr on BN, which was 2.2 eV too low. Three more were stopped unfinished.", "properties": {"electron barrier": {"bar": "missed, with an error in a change of substrate of 0.63 eV, against a bar of 0.40 and 1.31 for predicting no change", "least_change_taken_as_resolved": "0.65 eV"}, "hole barrier": {"bar": "missed, with an error in a change of substrate of 0.80 eV, against a bar of 0.40 and 1.71 for predicting no change", "least_change_taken_as_resolved": "0.8 eV"}}, "failed": {"a barrier's change between two metals on one substrate": "an error of 0.44 eV, against a bar of 0.40 and 0.38 for predicting no change", "work of separation": "an error in a change of 1.04 J/m², against a bar of 0.45 and 0.54 for predicting no change"}}, "known_limit": "Against measurements of liquid metals on crystals with a gap, this method's works of separation did worse than predicting no change. They are those of ideal, clean faces, and can be many times the measured ones, above all on diamond, SiC and nitrides. Our DFT code often warns that a k-mesh, which is shifted off Γ, lacks the crystal's symmetry. For 107 bulk crystals with that warning, the HSE06 gaps were within 0.1 eV of VASP's. Its effect on the slabs is untested.", "warnings": ["Nothing tests how far the two crystals would react in time, or whether this interface could be grown. Other faces, endings or oxygen contents can give very different values."], "substrate": {"formula": "BAs", "space_group": "F-43m", "lattice_lengths_A": [4.78, 4.78, 4.78], "face": "(110)", "cells_in_the_ending": 1, "outer_planes_before_relaxing": "BAs, BAs at 1.7 Å", "on_the_relaxed_bare_face": "each element's outermost atom lies at a depth of 0.0 Å for As and 0.5 Å for B", "hse06_gap_eV": 1.75, "r2scan_rvv10_gap_without_spin_orbit_coupling_eV": 1.34, "spin_orbit_coupling_included": true, "bare_ionisation_energy_eV": 5.45, "bare_electron_affinity_eV": 3.69}, "film": {"formula": "ScAl3", "space_group": "Pm-3m", "lattice_lengths_A": [4.079, 4.079, 4.079], "face": "(110)", "cells_in_the_ending": 1, "outer_planes_before_relaxing": "ScAl, Al₂ at 1.4 Å, ScAl at 2.9 Å", "on_the_relaxed_bare_face": "each element's outermost atom lies at a depth of 0.0 Å for Al and 0.0 Å for Sc", "note": "The lattice lengths are the unstrained crystal's, and the bare levels the strained film's.", "bare_work_function_eV": 3.65}, "fit": "2 cells of ScAl₃(110) on 3 of BAs(110), with [1-10] along [1-1-2], in 48.5 Å² and 116 atoms; the film is strained by +1.5% and +1.5% in the plane and −0.4% along its normal", "values": {"electron_barrier_eV": 1.36, "hole_barrier_eV": 0.39, "work_of_separation_J_per_m2": 1.87, "shortest_distance_across_A": 2.18, "interface_dipole_eV": -1.4}, "standard_errors": {}, "definitions": {"electron_barrier_eV": "The substrate's conduction edge less the Fermi level.", "hole_barrier_eV": "The Fermi level less the substrate's valence edge.", "work_of_separation_J_per_m2": "The energy to part the interface into two relaxed slabs, with the film still strained.", "shortest_distance_across_A": "The shortest distance between an atom of the substrate and one of the film.", "interface_dipole_eV": "How far joining raises the film's levels against the substrate's, from where a common vacuum level puts them."}, "search": ["the learned potential PET-MAD, with D3's dispersion, relaxed 32 placings of 2 pairs of endings, and has a work of separation of 2.21 J/m² for this one", "BAs ends, before relaxing and in one cell of its face, in BAs, BAs at 1.7 Å", "ScAl₃ ends, before relaxing and in one cell of its face, in ScAl, Al₂ at 1.4 Å, ScAl at 2.9 Å"], "other_endings": ["in the same DFT with ScAl₃ ending in Al₂, ScAl at 1.4 Å, Al₂ at 2.9 Å, which ranks 0.45 J/m² behind: electron barrier 1.36 eV, hole barrier 0.40 eV, dipole −0.97 eV and work of separation 1.42 J/m², with a bare work function of 4.08 eV for ScAl₃ and Al–B nearest across (its joined cell's furthest atom, of B, moved 0.41 Å)"], "bonding": "shortest distance across 2.18 Å (Al–B, the film's atom first); contacts within 1.17 times their covalent radii and 0.7 Å of both atoms' shortest: Al–B 4.1 per nm² at 2.18–2.28 Å, Sc–As 6.2 per nm² at 2.43–2.93 Å, Sc–B 8.3 per nm² at 2.50–2.87 Å, Al–As 2.1 per nm² at 2.59 Å", "structure": {"cell_A": [[3.38, 4.78, 0.0], [-6.761, 4.78, 0.0], [0.0, 0.0, 48.0]], "symbols": "B As B As B As B As B As B As B As B As B As B As B As B As B As B As B As B As B As B As B As B As B As B As B As B As B As B As B As B As B As B As B As B As B As B As B As B As B As B As B As B As B As B As Al Al Sc Al Al Al Sc Al Al Al Sc Al Al Al Sc Al Al Al Sc Al Al Al Sc Al Al Al Sc Al Al Al Sc Al", "substrate_atoms": 84, "positions_from_the_learned_potential_A": [[-1.69, 6.9, 7.53], [-3.38, 5.9, 7.0], [-3.38, 9.56, 8.83], [-5.07, 3.61, 8.85], [-1.69, 7.16, 10.55], [-3.38, 5.97, 10.53], [-3.38, 4.78, 12.22], [-1.69, 8.37, 12.22], [-1.69, 7.17, 13.91], [-3.38, 5.98, 13.91], [-3.38, 4.78, 15.6], [-5.07, 3.59, 15.6], [-1.69, 7.17, 17.29], [-3.38, 5.98, 17.29], [-3.38, 9.56, 18.98], [-5.07, 3.59, 18.98], [-1.69, 7.17, 20.68], [-3.38, 5.98, 20.68], [-3.38, 4.78, 22.37], [-5.07, 3.59, 22.37], [-1.69, 7.17, 24.06], [-3.38, 5.98, 24.06], [-3.39, 4.78, 25.75], [-5.07, 3.59, 25.74], [-1.69, 7.16, 27.39], [-3.39, 5.99, 27.47], [-3.38, 4.79, 29.13], [-1.6, 8.26, 29.15], [-5.07, 6.9, 7.53], [-0.0, 1.12, 7.0], [-0.0, 4.78, 8.83], [1.69, 3.61, 8.85], [-5.07, 7.16, 10.55], [0.0, 1.19, 10.53], [0.0, 0.0, 12.22], [1.69, 3.59, 12.22], [1.69, 2.39, 13.91], [0.0, 1.2, 13.91], [0.0, 0.0, 15.6], [1.69, 3.59, 15.6], [-5.07, 7.17, 17.29], [0.0, 1.2, 17.29], [-0.0, 4.78, 18.98], [1.69, 3.59, 18.98], [1.69, 2.39, 20.68], [0.0, 1.2, 20.68], [0.0, 0.0, 22.37], [1.69, 3.59, 22.37], [-5.07, 7.17, 24.06], [-0.0, 1.2, 24.06], [-6.75, 4.78, 25.75], [1.69, 3.6, 25.74], [1.7, 2.42, 27.43], [0.04, 1.2, 27.46], [-6.7, 4.77, 29.11], [1.65, 3.65, 29.15], [-1.69, 2.12, 7.53], [-0.0, 5.9, 7.0], [-3.38, 4.78, 8.83], [-1.69, 3.61, 8.85], [-1.69, 2.38, 10.55], [0.0, 5.97, 10.53], [0.0, 4.78, 12.22], [-1.69, 3.59, 12.22], [-1.69, 2.39, 13.91], [0.0, 5.98, 13.91], [0.0, 4.78, 15.6], [-1.69, 3.59, 15.6], [-1.69, 2.39, 17.29], [0.0, 5.98, 17.29], [-3.38, 4.78, 18.98], [-1.69, 3.59, 18.98], [-1.69, 2.39, 20.68], [0.0, 5.98, 20.68], [0.0, 4.78, 22.37], [-1.69, 3.59, 22.37], [-1.69, 2.39, 24.06], [-0.0, 5.98, 24.06], [-0.01, 4.76, 25.73], [-1.69, 3.58, 25.71], [-1.69, 2.33, 27.34], [-0.02, 5.95, 27.42], [-0.08, 4.85, 29.19], [-1.73, 3.55, 28.91], [0.68, 3.98, 40.99], [-0.93, 1.71, 41.0], [-3.5, 8.82, 39.61], [-5.2, 6.43, 39.84], [-0.96, 1.66, 38.21], [0.72, 4.04, 38.21], [-5.19, 6.44, 36.78], [-3.5, 8.83, 36.76], [0.72, 4.04, 35.31], [-0.96, 1.67, 35.29], [-3.52, 8.84, 33.92], [-5.2, 6.44, 33.84], [-0.91, 1.68, 32.37], [0.72, 3.94, 32.46], [-5.01, 6.11, 30.69], [-3.49, 8.78, 31.14], [-2.7, 6.37, 40.99], [-4.31, 4.1, 41.0], [-0.12, 6.43, 39.61], [-1.82, 4.04, 39.84], [-4.34, 4.05, 38.21], [-2.66, 6.43, 38.21], [-1.81, 4.04, 36.78], [-0.12, 6.44, 36.76], [-2.66, 6.43, 35.32], [-4.35, 4.03, 35.34], [-0.1, 6.41, 33.8], [-1.82, 4.04, 33.99], [-4.35, 4.06, 32.57], [-2.69, 6.49, 32.49], [-1.88, 4.17, 31.24], [-0.18, 6.46, 30.83]], "relaxed_positions_A": [[-1.69, 6.9, 7.53], [-3.38, 5.9, 7.0], [-3.38, 9.56, 8.83], [-5.07, 3.61, 8.85], [-1.69, 7.16, 10.55], [-3.38, 5.97, 10.53], [-3.38, 4.78, 12.22], [-1.69, 8.37, 12.22], [-1.69, 7.17, 13.91], [-3.38, 5.98, 13.91], [-3.38, 4.78, 15.6], [-5.07, 3.59, 15.6], [-1.69, 7.17, 17.29], [-3.38, 5.98, 17.29], [-3.38, 9.56, 18.98], [-5.07, 3.59, 18.98], [-1.69, 7.17, 20.68], [-3.38, 5.98, 20.68], [-3.38, 4.78, 22.37], [-5.07, 3.59, 22.37], [-1.69, 7.17, 24.06], [-3.38, 5.98, 24.06], [-3.38, 4.78, 25.75], [-5.06, 3.59, 25.75], [-1.68, 7.15, 27.4], [-3.38, 5.99, 27.46], [-3.37, 4.78, 29.11], [-1.61, 8.26, 29.16], [-5.07, 6.9, 7.53], [-0.0, 1.12, 7.0], [-0.0, 4.78, 8.83], [1.69, 3.61, 8.85], [-5.07, 7.16, 10.55], [0.0, 1.19, 10.53], [0.0, 0.0, 12.22], [1.69, 3.59, 12.22], [1.69, 2.39, 13.91], [0.0, 1.2, 13.91], [0.0, 0.0, 15.6], [1.69, 3.59, 15.6], [-5.07, 7.17, 17.29], [0.0, 1.2, 17.29], [0.0, 4.78, 18.98], [1.69, 3.59, 18.98], [1.69, 2.39, 20.68], [0.0, 1.2, 20.68], [0.0, 0.0, 22.37], [1.69, 3.59, 22.37], [-5.07, 7.17, 24.06], [0.0, 1.2, 24.06], [-6.75, 4.78, 25.75], [1.7, 3.59, 25.74], [1.7, 2.41, 27.43], [0.03, 1.19, 27.46], [-6.69, 4.76, 29.13], [1.67, 3.64, 29.15], [-1.69, 2.12, 7.53], [-0.0, 5.9, 7.0], [-3.38, 4.78, 8.83], [-1.69, 3.61, 8.85], [-1.69, 2.38, 10.55], [0.0, 5.97, 10.53], [0.0, 4.78, 12.22], [-1.69, 3.59, 12.22], [-1.69, 2.39, 13.91], [0.0, 5.98, 13.91], [0.0, 4.78, 15.6], [-1.69, 3.59, 15.6], [-1.69, 2.39, 17.29], [0.0, 5.98, 17.29], [-3.38, 4.78, 18.98], [-1.69, 3.59, 18.98], [-1.69, 2.39, 20.68], [0.0, 5.98, 20.68], [0.0, 4.78, 22.37], [-1.69, 3.59, 22.37], [-1.69, 2.39, 24.06], [0.0, 5.98, 24.06], [-0.0, 4.77, 25.74], [-1.69, 3.58, 25.72], [-1.69, 2.34, 27.35], [-0.01, 5.95, 27.44], [-0.06, 4.85, 29.21], [-1.71, 3.55, 28.94], [0.65, 4.0, 41.07], [-0.96, 1.73, 41.07], [-3.53, 8.84, 39.69], [-5.23, 6.45, 39.92], [-0.99, 1.68, 38.29], [0.69, 4.06, 38.29], [-5.22, 6.45, 36.85], [-3.53, 8.85, 36.84], [0.68, 4.05, 35.36], [-0.98, 1.7, 35.34], [-3.54, 8.85, 33.97], [-5.22, 6.44, 33.9], [-0.94, 1.69, 32.44], [0.67, 3.97, 32.56], [-4.93, 6.03, 30.61], [-3.53, 8.81, 31.18], [-2.73, 6.39, 41.07], [-4.34, 4.12, 41.07], [-0.15, 6.45, 39.69], [-1.85, 4.06, 39.92], [-4.37, 4.07, 38.29], [-2.69, 6.45, 38.29], [-1.84, 4.06, 36.85], [-0.15, 6.46, 36.84], [-2.7, 6.45, 35.37], [-4.38, 4.06, 35.4], [-0.15, 6.45, 33.87], [-1.86, 4.07, 34.05], [-4.38, 4.09, 32.64], [-2.71, 6.49, 32.53], [-1.93, 4.17, 31.28], [-0.13, 6.4, 30.88]], "largest_force_eV_per_A": 0.031}, "run_times": ["structure search with the learned potential PET-MAD and D3 (116 atoms): 391 s on 16 vCPUs (AMD EPYC).", "r²SCAN+rVV10 potentials and edges of a bulk crystal in our DFT code (2 atoms): 4 s on 16 vCPUs (AMD EPYC).", "HSE06 band edges of a bulk crystal in our DFT code (2 atoms): 8 s on 16 vCPUs (Intel Xeon).", "r²SCAN+rVV10 relaxation of a slab in our DFT code, 5 runs (32 to 116 atoms): 21 to 238 s each on 16 vCPUs (AMD EPYC, Intel Xeon).", "r²SCAN+rVV10 single point of a slab in our DFT code, 5 runs (32 to 116 atoms): 14 to 297 s each on 16 vCPUs (AMD EPYC, Intel Xeon)."]}